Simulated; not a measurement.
{"material": "Imma Ca₃GeO(110) on R-3m MgAl₂Se₄(0001)", "family": "junctions of semiconductors and insulators", "design": {"substrate": "MgAl2Se4", "film": "Ca3GeO", "fit": 1}, "method": "One abrupt interface between two stoichiometric slabs in vacuum, at 0 K, with the film strained to the substrate. Indices are on the axes of each space group's standard setting. Each crystal was relaxed beforehand in r²SCAN+rVV10 in VASP. The learned potential PET-MAD ranked its faces and endings, and with D3 chose the arrangement, and but for magnetic metals and some other magnets set the film's thinning and inner displacements and each slab's far face, which DFT holds as they are. r²SCAN+rVV10 in our DFT code (PAW, 480 eV, dipole correction) relaxed up to 6 Å on each side of the interface, and the same atoms of each slab alone, for up to three pairs of endings. The values are those of the pair with the highest work of separation less the cost of its two cuts, which is the potential's less what the bare slabs gain in DFT. Band edges are those of the unstrained bulk crystals in HSE06, plus any spin–orbit shift from r²SCAN in VASP, lined up by the atoms' potentials in each slab's middle, and followed to the interface along any field there.", "check_against_measurements": {"summary": "The valence offsets were compared with published measurements on 103 pairs, whatever face was measured, and the conduction offsets on 40, many of them derived from measured gaps. They were 0.91 and 0.93 eV off (root mean square). Half of the valence offsets were within 0.38 eV, but 19 missed by over 1 eV, and the worst by 3.9 eV. Sorted afterwards, those with a face that is said to be made neutral by a partly filled plane, or with a warning of a field, did no better than predicting no change, and those with a gap of over 6 eV were about 1.2 eV off. The work and the dipole are unchecked. About a fifth of the library was added after this comparison: most of its magnets, ordered alloys and semimetals, every crystal of over 24 atoms, and those with Pr, Nd or a noble gas.", "properties": {"valence offset": {"bar": "missed, with a mean error in a change of 0.92 eV, against a bar of 0.35 and 1.76 for predicting no change", "least_change_taken_as_resolved": "0.95 eV"}, "conduction offset": {"bar": "missed, with a mean error in a change of 0.70 eV, against a bar of 0.35 and 1.42 for predicting no change", "least_change_taken_as_resolved": "0.95 eV"}}}, "known_limit": "Our DFT code often warns that a k-mesh, which is shifted off Γ, lacks the crystal's symmetry. For 107 bulk crystals with that warning, the HSE06 gaps were within 0.1 eV of VASP's. Its effect on the slabs is untested.", "warnings": ["Nothing tests how far the two crystals would react in time, or whether this interface could be grown. Other faces, endings or oxygen contents can give very different values."], "caution": "Some of these results are doubtful; see the notes after them.", "substrate": {"formula": "MgAl2Se4", "space_group": "R-3m", "lattice_lengths_A": [3.874, 3.874, 38.571], "face": "(0001)", "cells_in_the_ending": 1, "outer_planes_before_relaxing": "Se, Al at 1.1 Å", "on_the_relaxed_bare_face": "each element's outermost atom lies at a depth of 0.0 Å for Se, 1.1 Å for Al and 4.8 Å for Mg", "hse06_gap_eV": 1.96, "r2scan_rvv10_gap_without_spin_orbit_coupling_eV": 1.75, "spin_orbit_coupling_included": true, "bare_ionisation_energy_eV": 5.38, "bare_electron_affinity_eV": 3.42}, "film": {"formula": "Ca3GeO", "space_group": "Imma", "lattice_lengths_A": [6.639, 9.387, 6.67], "face": "(110)", "cells_in_the_ending": 2, "outer_planes_before_relaxing": "O, Ca₆Ge₂ at 1.4 Å, O₂ at 2.7 Å", "on_the_relaxed_bare_face": "each element's outermost atom lies at a depth of 0.0 Å for O, 0.7 Å for Ca and 1.1 Å for Ge", "note": "The lattice lengths are the unstrained crystal's, and the bare levels the strained film's.", "hse06_gap_eV": 0.61, "r2scan_rvv10_gap_without_spin_orbit_coupling_eV": 0.4, "spin_orbit_coupling_included": true, "bare_ionisation_energy_eV": 3.43, "bare_electron_affinity_eV": 2.82}, "fit": "2 cells of Ca₃GeO(110) on 6 of MgAl₂Se₄(0001), with [001] along [10-10], in 78.0 Å² and 174 atoms; the film is strained by +1.1% and +0.6% in the plane and −0.3% along its normal", "values": {"valence_offset_eV": 2.1, "conduction_offset_eV": 0.75, "work_of_separation_J_per_m2": 0.48, "shortest_distance_across_A": 1.79, "interface_dipole_eV": 0.15, "alignment": "a broken gap (type III), with the lower conduction edge in MgAl₂Se₄ and the higher valence edge in Ca₃GeO"}, "standard_errors": {"valence_offset_eV": 0.2, "conduction_offset_eV": 0.2, "interface_dipole_eV": 0.2}, "definitions": {"valence_offset_eV": "The film's valence edge less the substrate's.", "conduction_offset_eV": "The film's conduction edge less the substrate's.", "work_of_separation_J_per_m2": "The energy to part the interface into two relaxed slabs, with the film still strained.", "shortest_distance_across_A": "The shortest distance between an atom of the substrate and one of the film.", "interface_dipole_eV": "How far joining raises the film's levels against the substrate's, from where a common vacuum level puts them.", "standard_errors": "Rough allowances for tied endings, a field in a slab, charge in r²SCAN's bands or a semimetal's gap on the k-mesh. They aren't statistical, and leave out the method's own error."}, "search": ["the learned potential PET-MAD, with D3's dispersion, relaxed 32 placings of 2 pairs of endings, and has a work of separation of 0.63 J/m² for this one", "MgAl₂Se₄ ends, before relaxing and in one cell of its face, in Se, Al at 1.1 Å", "Ca₃GeO(110) is made neutral by a partly filled outer plane, and ends, before relaxing and in 2 cells of its face, in O, Ca₆Ge₂ at 1.4 Å, O₂ at 2.7 Å"], "other_endings": ["in the same DFT with Ca₃GeO ending in Ca₃Ge, O₂ at 1.4 Å, Ca₆Ge₂ at 2.7 Å, which ranks 0.15 J/m² behind: valence offset +2.29 eV, conduction offset +0.94 eV, dipole −0.42 eV and work of separation 0.28 J/m², with a bare ionisation energy of 2.67 eV for Ca₃GeO and Ca–Se nearest across (its joined cell's furthest atom, of Ca, moved 0.70 Å; less sure, for charge in r²SCAN's own bands)"], "bonding": "shortest distance across 1.79 Å (O–Al, the film's atom first); contacts within 1.17 times their covalent radii and 0.7 Å of both atoms' shortest: O–Al 1.3 per nm² at 1.79 Å, Ca–Se 10.3 per nm² at 3.14–3.40 Å", "structure": {"cell_A": [[0.0, 6.71, 0.0], [-11.622, 0.0, 0.0], [0.0, 0.0, 61.44]], "symbols": "Se Al Se Mg Se Al Se Se Al Se Mg Se Al Se Se Al Se Mg Se Al Se Se Al Se Mg Se Al Se Se Al Se Mg Se Al Se Se Al Se Mg Se Al Se Se Al Se Mg Se Al Se Se Al Se Mg Se Al Se Se Al Se Mg Se Al Se Se Al Se Mg Se Al Se Se Al Se Mg Se Al Se Se Al Se Mg Se Al Se O Ca Ca Ca Ge Ca Ge Ca Ca O O Ca Ca Ca Ge Ca Ge Ca Ca O O Ca Ca Ca Ge Ca Ge Ca Ca O O Ca Ca Ca Ge Ca Ge Ca Ca O O Ca Ca Ca Ge Ca Ge Ca Ca O O Ca Ca Ca Ge Ca Ge Ca Ca O O Ca Ca Ca Ge Ca Ge Ca Ca O O Ca Ca Ca Ge Ca Ge Ca Ca O O Ca Ca Ca Ge Ca Ge Ca Ca O", "substrate_atoms": 84, "positions_from_the_learned_potential_A": [[-5.81, 1.1, 6.87], [-7.75, 2.22, 7.93], [-7.75, 2.24, 10.22], [-5.81, 1.12, 11.65], [-5.81, 3.36, 13.08], [-7.75, 0.0, 15.37], [-5.81, 1.12, 16.42], [-5.81, 3.36, 19.74], [-5.81, 1.12, 20.79], [-5.81, 1.12, 23.07], [-7.75, 0.0, 24.51], [-7.74, 2.23, 25.84], [-7.71, 2.24, 28.08], [-7.69, 0.06, 29.25], [-7.74, 4.46, 6.87], [-9.68, 5.58, 7.93], [-9.68, 5.59, 10.22], [-7.75, 4.47, 11.65], [-7.75, 6.71, 13.08], [-9.69, 3.36, 15.37], [-7.75, 4.47, 16.42], [-7.75, 6.71, 19.74], [-7.75, 4.47, 20.79], [-7.75, 4.47, 23.07], [-9.69, 3.36, 24.51], [-9.67, 5.58, 25.99], [-9.66, 5.51, 28.27], [-9.37, 3.35, 29.35], [-1.93, 1.1, 6.87], [-3.87, 2.22, 7.93], [-3.87, 2.24, 10.22], [-1.94, 1.12, 11.65], [-1.94, 3.36, 13.08], [-3.87, 0.0, 15.37], [-1.94, 1.12, 16.42], [-1.94, 3.36, 19.74], [-1.94, 1.12, 20.79], [-1.94, 1.12, 23.07], [-3.87, 0.0, 24.51], [-3.89, 2.24, 25.96], [-3.93, 2.29, 28.23], [-3.88, 0.02, 29.2], [-3.87, 4.46, 6.87], [-5.81, 5.58, 7.93], [-5.81, 5.59, 10.22], [-3.87, 4.47, 11.65], [-3.87, 6.71, 13.08], [-5.81, 3.36, 15.37], [-3.87, 4.47, 16.42], [-3.87, 6.71, 19.74], [-3.87, 4.47, 20.79], [-3.87, 4.47, 23.07], [-5.81, 3.36, 24.51], [-5.81, 5.6, 25.88], [-5.82, 5.65, 28.13], [-5.86, 3.44, 29.2], [-9.68, 1.1, 6.87], [-11.62, 2.22, 7.93], [-11.62, 2.24, 10.22], [-9.69, 1.12, 11.65], [-9.69, 3.36, 13.08], [-0.0, 0.0, 15.37], [-9.69, 1.12, 16.42], [-9.69, 3.36, 19.74], [-9.69, 1.12, 20.79], [-9.69, 1.12, 23.07], [0.0, 0.0, 24.51], [-0.03, 2.23, 26.5], [-0.04, 2.19, 28.93], [-0.09, 6.32, 29.32], [-11.62, 4.46, 6.87], [-1.93, 5.58, 7.93], [-1.94, 5.59, 10.22], [0.0, 4.47, 11.65], [-0.0, 6.71, 13.08], [-1.94, 3.36, 15.37], [-11.62, 4.47, 16.42], [-0.0, 6.71, 19.74], [0.0, 4.47, 20.79], [-11.62, 4.47, 23.07], [-1.94, 3.36, 24.51], [-1.94, 5.59, 25.8], [-1.99, 5.6, 28.03], [-2.25, 3.58, 29.3], [-5.92, 5.66, 54.57], [-4.53, 4.4, 53.68], [-10.64, 0.42, 53.55], [-7.73, 5.1, 53.65], [-1.78, 5.51, 53.44], [-2.13, 1.79, 53.49], [-8.22, 2.17, 53.41], [-5.6, 0.87, 53.84], [-10.93, 3.79, 53.31], [-9.82, 5.48, 52.26], [-4.04, 2.21, 52.41], [-2.84, 3.74, 50.95], [-8.64, 0.41, 50.98], [-0.14, 5.77, 50.81], [-5.96, 5.49, 50.83], [-5.97, 2.46, 50.97], [-0.19, 2.11, 50.88], [-3.32, 0.34, 50.88], [-8.99, 3.78, 50.78], [-2.1, 5.47, 49.52], [-7.89, 2.13, 49.51], [-0.96, 3.81, 48.31], [-6.77, 0.46, 48.31], [-4.03, 5.2, 48.2], [-9.84, 5.48, 48.2], [-9.84, 1.85, 48.2], [-4.03, 2.13, 48.2], [-1.29, 0.46, 48.08], [-7.1, 3.81, 48.08], [-5.97, 5.49, 46.85], [-0.16, 2.13, 46.85], [-10.64, 3.81, 45.61], [-4.83, 0.45, 45.61], [-7.9, 5.77, 45.49], [-2.09, 5.49, 45.5], [-2.09, 2.42, 45.49], [-7.9, 2.14, 45.5], [-10.98, 0.45, 45.38], [-5.17, 3.81, 45.38], [-9.84, 5.49, 44.15], [-4.03, 2.13, 44.15], [-8.7, 3.81, 42.91], [-2.89, 0.46, 42.91], [-0.16, 5.2, 42.8], [-5.97, 5.48, 42.79], [-5.97, 1.85, 42.8], [-0.16, 2.13, 42.79], [-9.04, 0.46, 42.68], [-3.23, 3.81, 42.68], [-2.09, 5.49, 41.44], [-7.9, 2.13, 41.44], [-6.76, 3.81, 40.21], [-0.95, 0.45, 40.21], [-4.03, 5.77, 40.09], [-9.84, 5.49, 40.09], [-9.84, 2.42, 40.09], [-4.03, 2.14, 40.09], [-7.1, 0.45, 39.98], [-1.29, 3.81, 39.98], [-5.96, 5.49, 38.74], [-0.15, 2.13, 38.74], [-4.83, 3.81, 37.51], [-10.64, 0.46, 37.51], [-7.9, 5.2, 37.39], [-2.09, 5.48, 37.39], [-2.09, 1.85, 37.39], [-7.9, 2.13, 37.39], [-5.16, 0.46, 37.27], [-10.98, 3.81, 37.27], [-9.84, 5.48, 36.12], [-4.02, 2.11, 36.11], [-2.81, 3.65, 34.68], [-8.69, 0.39, 34.82], [-0.13, 5.8, 34.64], [-5.97, 5.47, 34.72], [-5.94, 2.46, 34.74], [-0.14, 2.14, 34.71], [-3.32, 0.32, 34.6], [-9.07, 3.75, 34.66], [-2.04, 5.52, 33.09], [-7.92, 2.13, 33.26], [-0.54, 4.18, 31.82], [-6.69, 0.48, 32.25], [-3.86, 4.95, 31.84], [-9.64, 5.56, 32.41], [-9.93, 1.73, 32.03], [-4.18, 2.1, 32.37], [-1.5, 0.87, 31.92], [-7.25, 3.85, 31.94], [-0.11, 2.22, 30.73]], "relaxed_positions_A": [[-5.81, 1.1, 6.87], [-7.75, 2.22, 7.93], [-7.75, 2.24, 10.22], [-5.81, 1.12, 11.65], [-5.81, 3.36, 13.08], [-7.75, 0.0, 15.37], [-5.81, 1.12, 16.42], [-5.81, 3.36, 19.74], [-5.81, 1.12, 20.79], [-5.81, 1.12, 23.07], [-7.75, 0.0, 24.51], [-7.74, 2.23, 25.82], [-7.7, 2.25, 28.07], [-7.67, 0.08, 29.23], [-7.74, 4.46, 6.87], [-9.68, 5.58, 7.93], [-9.68, 5.59, 10.22], [-7.75, 4.47, 11.65], [-7.75, 6.71, 13.08], [-9.69, 3.36, 15.37], [-7.75, 4.47, 16.42], [-7.75, 6.71, 19.74], [-7.75, 4.47, 20.79], [-7.75, 4.47, 23.07], [-9.69, 3.36, 24.51], [-9.66, 5.59, 26.0], [-9.65, 5.52, 28.3], [-9.37, 3.34, 29.34], [-1.93, 1.1, 6.87], [-3.87, 2.22, 7.93], [-3.87, 2.24, 10.22], [-1.94, 1.12, 11.65], [-1.94, 3.36, 13.08], [-3.87, 0.0, 15.37], [-1.94, 1.12, 16.42], [-1.94, 3.36, 19.74], [-1.94, 1.12, 20.79], [-1.94, 1.12, 23.07], [-3.87, 0.0, 24.51], [-3.9, 2.24, 25.97], [-3.94, 2.3, 28.26], [-3.86, 0.02, 29.18], [-3.87, 4.46, 6.87], [-5.81, 5.58, 7.93], [-5.81, 5.59, 10.22], [-3.87, 4.47, 11.65], [-3.87, 6.71, 13.08], [-5.81, 3.36, 15.37], [-3.87, 4.47, 16.42], [-3.87, 6.71, 19.74], [-3.87, 4.47, 20.79], [-3.87, 4.47, 23.07], [-5.81, 3.36, 24.51], [-5.81, 5.6, 25.85], [-5.8, 5.67, 28.1], [-5.87, 3.47, 29.18], [-9.68, 1.1, 6.87], [-11.62, 2.22, 7.93], [-11.62, 2.24, 10.22], [-9.69, 1.12, 11.65], [-9.69, 3.36, 13.08], [0.0, 0.0, 15.37], [-9.69, 1.12, 16.42], [-9.69, 3.36, 19.74], [-9.69, 1.12, 20.79], [-9.69, 1.12, 23.07], [0.0, 0.0, 24.51], [-0.03, 2.23, 26.46], [-0.03, 2.2, 28.94], [-0.1, 6.34, 29.29], [-11.62, 4.46, 6.87], [-1.93, 5.58, 7.93], [-1.94, 5.59, 10.22], [0.0, 4.47, 11.65], [0.0, 6.71, 13.08], [-1.94, 3.36, 15.37], [-11.62, 4.47, 16.42], [0.0, 6.71, 19.74], [0.0, 4.47, 20.79], [-11.62, 4.47, 23.07], [-1.94, 3.36, 24.51], [-1.94, 5.59, 25.76], [-1.98, 5.6, 28.01], [-2.23, 3.59, 29.27], [-5.92, 5.63, 54.6], [-4.53, 4.37, 53.71], [-10.64, 0.39, 53.58], [-7.73, 5.07, 53.68], [-1.78, 5.48, 53.46], [-2.13, 1.76, 53.52], [-8.22, 2.14, 53.44], [-5.6, 0.84, 53.87], [-10.92, 3.76, 53.34], [-9.82, 5.45, 52.28], [-4.04, 2.18, 52.44], [-2.84, 3.71, 50.98], [-8.64, 0.38, 51.01], [-0.14, 5.74, 50.84], [-5.95, 5.46, 50.86], [-5.97, 2.43, 51.0], [-0.18, 2.08, 50.91], [-3.32, 0.31, 50.91], [-8.99, 3.75, 50.81], [-2.1, 5.44, 49.55], [-7.89, 2.1, 49.54], [-0.95, 3.78, 48.34], [-6.77, 0.43, 48.34], [-4.03, 5.17, 48.23], [-9.84, 5.45, 48.23], [-9.84, 1.82, 48.23], [-4.03, 2.1, 48.23], [-1.29, 0.43, 48.11], [-7.1, 3.78, 48.11], [-5.97, 5.46, 46.88], [-0.15, 2.1, 46.88], [-10.64, 3.78, 45.64], [-4.83, 0.42, 45.64], [-7.9, 5.74, 45.52], [-2.09, 5.46, 45.53], [-2.09, 2.39, 45.52], [-7.9, 2.11, 45.53], [-10.98, 0.42, 45.41], [-5.16, 3.78, 45.41], [-9.84, 5.46, 44.18], [-4.03, 2.1, 44.18], [-8.7, 3.78, 42.94], [-2.89, 0.43, 42.94], [-0.15, 5.17, 42.82], [-5.97, 5.45, 42.82], [-5.97, 1.82, 42.82], [-0.15, 2.1, 42.82], [-9.04, 0.43, 42.71], [-3.23, 3.78, 42.71], [-2.09, 5.46, 41.47], [-7.9, 2.1, 41.47], [-6.76, 3.78, 40.24], [-0.95, 0.42, 40.24], [-4.02, 5.74, 40.12], [-9.84, 5.46, 40.12], [-9.84, 2.39, 40.12], [-4.03, 2.11, 40.12], [-7.1, 0.42, 40.01], [-1.29, 3.78, 40.01], [-5.96, 5.46, 38.77], [-0.15, 2.1, 38.77], [-4.83, 3.78, 37.54], [-10.64, 0.43, 37.54], [-7.9, 5.17, 37.42], [-2.09, 5.45, 37.42], [-2.09, 1.82, 37.42], [-7.9, 2.1, 37.42], [-5.16, 0.43, 37.3], [-10.97, 3.78, 37.3], [-9.84, 5.46, 36.12], [-4.02, 2.08, 36.11], [-2.82, 3.65, 34.71], [-8.71, 0.41, 34.87], [-0.14, 5.77, 34.67], [-5.96, 5.43, 34.69], [-5.96, 2.4, 34.78], [-0.15, 2.14, 34.68], [-3.31, 0.3, 34.63], [-9.05, 3.75, 34.67], [-2.03, 5.52, 33.1], [-7.93, 2.11, 33.31], [-0.51, 4.2, 31.83], [-6.75, 0.44, 32.28], [-3.87, 4.97, 31.9], [-9.59, 5.56, 32.38], [-9.96, 1.74, 32.09], [-4.23, 2.07, 32.34], [-1.51, 0.91, 31.97], [-7.19, 3.79, 32.01], [-0.11, 2.23, 30.73]], "largest_force_eV_per_A": 0.023}, "notes_on_the_results": {"warnings": ["Ca₃GeO's bare levels, and so the dipole, are those of its partly filled plane, and may be far from a real surface's. So may the line-up, where the crystals hardly bond.", "In r²SCAN's narrower gaps the two crystals' bands overlap, so charge that passes between them may make the offsets too small."]}, "run_times": ["structure search with the learned potential PET-MAD and D3 (174 atoms): 287 s on 16 vCPUs (AMD EPYC).", "r²SCAN+rVV10 potentials and edges of a bulk crystal in our DFT code, 2 runs (7 to 10 atoms): 10 to 11 s each on 16 vCPUs (AMD EPYC).", "HSE06 band edges of a bulk crystal in our DFT code, 2 runs (7 to 10 atoms): 8 to 10 s each on 16 vCPUs (AMD EPYC).", "r²SCAN+rVV10 relaxation of a slab in our DFT code, 5 runs (84 to 174 atoms): 105 to 3,678 s each on 16 vCPUs (AMD EPYC, Intel Xeon).", "r²SCAN+rVV10 single point of a slab in our DFT code, 5 runs (84 to 174 atoms): 62 to 809 s each on 16 vCPUs (AMD EPYC, Intel Xeon)."]}